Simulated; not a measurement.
{"series": "Adsorption of the hydrides of Ge, As, Se and Br on α-cristobalite SiO₂(101) with 4.9 F per nm²", "what_changes": "the element", "about": "These values are gathered from the members' own records, and the series may have further members that aren't given here. A pair of members is compared in the methods that have both. The methods disagree on it if two put it in opposite orders, each by more than any stated margin, and it's otherwise too close to tell if one is within that margin. Signs are counted likewise. A percentage is null where the mean size is within the margin. Agreement between methods doesn't show that they're right.", "quantities": [{"quantity": "adsorption energy, in eV", "methods_and_checks": ["Plane-wave PAW DFT, with one adsorbate in a periodic slab's cell. A learned potential proposed the poses, r²SCAN+rVV10 relaxed the best, and the other functionals took its lowest structure, which they relaxed again on metals and left as it was elsewhere, so another form may be lower in them. Each value is for the lowest structure found in which the adsorbate stays whole, counted from the clean slab and the free adsorbate, and is negative for binding. A member that reacted in every start, or in effect in its lowest structure, is missing. Reactions weren't searched for and no barrier was calculated, so a member with no remark on a lower product may be only metastable too. Members can also differ in their cell, as each one's coverage shows, and unlike surfaces in their slab's thickness and in how fully they're ended."], "members": [{"member": "GeH4", "note": "0.6 per nm²; no bond to the surface; its class is unchecked against measurements", "r²SCAN+rVV10": -0.21, "rev-vdW-DF2": -0.17, "RPBE-D3": -0.2, "HSE06-D3": -0.25, "ωB97M-V": -0.22}, {"member": "AsH3", "note": "0.6 per nm²; no bond to the surface; its class is unchecked against measurements", "r²SCAN+rVV10": -0.24, "rev-vdW-DF2": -0.19, "RPBE-D3": -0.22, "HSE06-D3": -0.29, "ωB97M-V": -0.25}, {"member": "HBr", "note": "0.6 per nm²; no bond to the surface; its class is unchecked against measurements", "r²SCAN+rVV10": -0.24, "rev-vdW-DF2": -0.19, "RPBE-D3": -0.22, "HSE06-D3": -0.25, "ωB97M-V": -0.23}], "agreement": {"margin": 0.05, "all methods": {"on_each_member's_sign": {"agree": 3, "disagree": 0}, "on_each_pair's_order": {"agree": 0, "disagree": 0, "too_close_to_tell": 3}}, "rev-vdW-DF2 against r²SCAN+rVV10": {"on_each_member's_sign": {"agree": 3, "disagree": 0}, "on_each_pair's_order": {"agree": 0, "disagree": 0, "too_close_to_tell": 3}, "mean_difference": 0.0467, "mean_absolute_difference_as_percent_of_the_mean_size": 20.3, "mean_absolute_difference_in_changes_between_members_as_percent_of_their_mean_size": null}, "RPBE-D3 against r²SCAN+rVV10": {"on_each_member's_sign": {"agree": 3, "disagree": 0}, "on_each_pair's_order": {"agree": 0, "disagree": 0, "too_close_to_tell": 3}, "mean_difference": 0.0167, "mean_absolute_difference_as_percent_of_the_mean_size": 7.2, "mean_absolute_difference_in_changes_between_members_as_percent_of_their_mean_size": null}, "HSE06-D3 against r²SCAN+rVV10": {"on_each_member's_sign": {"agree": 3, "disagree": 0}, "on_each_pair's_order": {"agree": 0, "disagree": 0, "too_close_to_tell": 3}, "mean_difference": -0.0333, "mean_absolute_difference_as_percent_of_the_mean_size": 14.5, "mean_absolute_difference_in_changes_between_members_as_percent_of_their_mean_size": null}, "ωB97M-V against r²SCAN+rVV10": {"on_each_member's_sign": {"agree": 3, "disagree": 0}, "on_each_pair's_order": {"agree": 0, "disagree": 0, "too_close_to_tell": 3}, "mean_difference": -0.00333, "mean_absolute_difference_as_percent_of_the_mean_size": 4.3, "mean_absolute_difference_in_changes_between_members_as_percent_of_their_mean_size": null}}}]}